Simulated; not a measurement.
{"formula": "Ta12NbO33", "space_group": "C2", "property": "lattice thermal conductivity", "of": {"temperature_K": 300}, "method": {"name": "harmonic phonons by finite displacements in r²SCAN", "program": "Our DFT code for the forces and phonopy 4.13 for the interpolation, with our own scripts for the force constants and sums", "known_error": "In our tests of r²SCAN, 11 of 136 crystals with a measured structure had an imaginary mode, and in 7 crystals whose lowest mode was at 20i to 73i cm⁻¹, VASP's lay within 9 cm⁻¹ of it."}, "notes": ["The electrons are smeared by 0.15 eV, which weakens any anomaly that comes from the Fermi surface.", "The k-points can move a metal's low modes far: in our tests a denser mesh raised one by half in one metal, and made a large imaginary one real in another.", "The spectrum is that of this magnetic state, and weak moments that the real metal lacks could hide an instability.", "Wavevectors q are in the reciprocal axes of the conventional cell.", "The values leave out spin–orbit coupling.", "The remaining notes are on the crystal's structure and ground state.", "Without a U, r²SCAN can turn an insulating oxide or halide with moments into a metal.", "r²SCAN can give a metal moments that are too large, or that the real one lacks, and can choose the wrong order."], "caution": "Some of these results are doubtful; see the notes after them.", "structure": {"cell": {"a": 22.361, "b": 3.836, "c": 17.788, "beta": 123.51}, "sites": [["Ta", "4c", 0.0377, 0.0048, 0.2887], ["Ta", "4c", 0.0846, 1, 0.6229], ["Ta", "4c", 0.1287, 0.5086, 0.2269], ["Ta", "4c", 0.1302, 0.9904, 0.9553], ["Ta", "4c", 0.2046, 1.0023, 0.5312], ["Ta", "4c", 0.2489, 0.4944, 0.134], ["Nb", "2a", 0, 0.2505, 0], ["O", "2b", 0, -0.0005, 0.5], ["O", "4c", 0.0235, 1.0029, 0.6729], ["O", "4c", 0.036, 0.5078, 0.1038], ["O", "4c", 0.0478, -0.001, 0.8423], ["O", "4c", 0.0516, 0.5043, 0.2727], ["O", "4c", 0.075, 0.9915, 0.0142], ["O", "4c", 0.083, 0.5001, 0.621], ["O", "4c", 0.108, 0.0061, 0.234], ["O", "4c", 0.1235, 0.0033, 0.4061], ["O", "4c", 0.1485, 1.0012, 0.5772], ["O", "4c", 0.151, 0.4931, 0.9913], ["O", "4c", 0.1723, 0.9967, 0.7493], ["O", "4c", 0.1821, 0.4998, 0.1771], ["O", "4c", 0.1957, 0.9954, 0.9185], ["O", "4c", 0.2061, 0.5041, 0.3491], ["O", "4c", 0.2221, 0.5027, 0.5198], ["O", "4c", 0.2254, 0.9948, 0.1025]], "relaxed_in": "r²SCAN", "starting_structure": "a guess, made by putting other elements into another crystal's structure, and relaxing or resizing it with learned potentials"}, "values": {"conductivity_W_per_m_K": null}, "ground_state": {"method": "r²SCAN", "program": "our DFT code", "energy_above_hull_meV_per_atom": 25, "magnetic_order": "ferromagnetic", "kind_of_order_is_decided_in_this_method": false}, "notes_on_the_results": {"notes": ["No conductivity was calculated, since the Boltzmann equation needs every phonon to be real.", "The imaginary modes weren't calculated again with more k-points, although too few can make one where the bands are steep.", "There are imaginary modes at 2 of the 6 wavevectors that were calculated. The lowest calculated mode is 98i cm⁻¹ at q = (1/2, 1/2, 1/2). It has 99% of its kinetic energy on Ta. Ta moves furthest. So in r²SCAN the crystal would distort at 0 K, but that functional can invent such a mode in a magnetic metal. In our test it gave a stable ferromagnet (hcp Co) a mode of about 250i cm⁻¹ in two codes, where PBEsol has a real one at 266 cm⁻¹.", "The remaining notes are on the crystal's structure and ground state.", "The magnetic order is undecided, since the lowest states are too close to rank with confidence.", "The ground state's Fermi level lies about 0.4 eV below a gap of about 2.8 eV, with 1 hole between them for every 46 atoms. A functional without exact exchange, or a high symmetry, can spread out a carrier that the real crystal traps."]}, "run_times": {"this_property": ["Our DFT code, r²SCAN single point, 628 runs (spin-polarised): from 2.7 min (46 atoms, 96 k-points) to 32 min (92 atoms, 48 k-points) on 16 vCPUs (Intel Xeon), summing to 88 h.", "phonopy, phonon spectrum and thermal properties from given force constants (46 atoms): 8 s on 4 vCPUs (AMD EPYC).", "phonopy, phonon density of states from given force constants (46 atoms): 4 s on 4 vCPUs (AMD EPYC).", "Together these used 1413 vCPU-hours."]}}